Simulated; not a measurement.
{"formula": "LaPd4Al", "space_group": "Cmmm", "property": "orbital make-up of the electronic states", "method": {"name": "r²SCAN, with Löwdin's projections of the states", "program": "our DFT code", "known_error": "In our tests on 61 crystals, our DFT code and VASP agreed within 0.05 eV on a centre and 1 point on a share nine times in ten, but another choice of orbitals often changes a share by 10 to 60% of itself, and typically moves a centre by 0.1 eV, or by 0.3 for an early metal's d and 0.7 for a metal's p."}, "notes": ["Our DFT code projects the states on free atoms' orbitals, made orthogonal by Löwdin's method, and our own script averages over energy, so counts and shares are approximate.", "A shell's centre is the mean energy of the middle 80% of its filled states, over all its element's atoms, and its marks are the means around their 10% and 90% points. Its count includes its share of the bonds, so a formally empty shell has one too.", "Energies are from the Fermi level, and states are counted down to −12 eV, or −17 for La 5d and Al 3p. A shell may have gaps between its marks, so its centre is a mean and needn't be a level. Weight in a distant band can pull a mark far out, and the centre too.", "Densities of states are of both spins, and are converged to about 5%, except beside narrow peaks and in dips. Those at the Fermi level are averaged over about 0.1 eV, so beside a steep edge they take in its tail.", "The rest of the states lies in shells that aren't named, such as most elements' outer s, or in no orbital, as between the atoms. Most metals' empty p shells aren't projected on, so their neighbours' counts and shares take in part of that weight.", "The d shell of La is wide enough to take in part of the neighbours' states, so its weight in the filled states and at the Fermi level can be too high.", "The f shell of La is empty in the free atom, so its count is mixed in from other states, and its weight in the filled states and at the Fermi level depends much on the projection."], "values": {"filled_shells": {"La 5d": {"electrons_per_atom": 1.9, "centre_eV": -2.97, "lower_mark_eV": -5.3, "upper_mark_eV": -0.6}, "La 4f": {"electrons_per_atom": 0.2, "centre_eV": -2.42, "lower_mark_eV": -4.4, "upper_mark_eV": -0.5}, "Pd 4d": {"electrons_per_atom": 9.3, "centre_eV": -3.17, "lower_mark_eV": -4.8, "upper_mark_eV": -1.6}, "Al 3p": {"electrons_per_atom": 2.1, "centre_eV": -3.26, "lower_mark_eV": -5.4, "upper_mark_eV": -0.6}}, "states_at_the_fermi_level_per_eV_per_atom": 0.29, "mean_states_per_eV_per_atom_in_ranges_from_the_fermi_level": {"−1.5 to 0 eV": 0.54, "−0.3 to 0 eV": 0.24, "0 to 0.3 eV": 0.36, "0 to 1.5 eV": 0.56}, "shares_at_the_fermi_level_percent": {"Pd 4d": 28, "Al 3p": 23, "La 5d": 22, "La 4f": 3, "the rest": 24}, "states_at_the_fermi_level_per_eV_per_atom_of_its_element": {"La 5d": 0.39, "La 4f": 0.046, "Pd 4d": 0.12, "Al 3p": 0.4}}, "structure": {"cell": {"a": 5.646, "b": 8.724, "c": 4.428}, "sites": [["La", "2a", 0, 0, 0], ["Pd", "4f", 0.25, 0.25, 0.5], ["Pd", "4i", 0, 0.3408, 0], ["Al", "2c", 0.5, 0, 0.5]], "relaxed_in": "r²SCAN", "starting_structure": "a guess, made by putting other elements into another crystal's structure, and relaxing or resizing it with learned potentials"}, "ground_state": {"method": "r²SCAN", "program": "our DFT code", "energy_above_hull_meV_per_atom": 2, "magnetic_order": "none"}, "notes_on_the_results": {"notes": ["Within 1.5 eV of the Fermi level the density of states, per eV and atom and averaged over about 0.1 eV, is highest (1.40) at the lower end of that range. Within 1.5 eV of the Fermi level it is lowest (0.24) at −0.15 eV."]}, "run_times": {"this_property": ["Our DFT code, r²SCAN single point with density of states (6 atoms, 8×8×8 k-mesh, 2,940-point k-mesh for the density of states): 14 s on 16 vCPUs (AMD EPYC)."]}}